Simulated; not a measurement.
{"series": "Ordered monolayers: R–SH → RS* + ½ H₂; bare Ir(111); 3.14 molecules per nm²", "what_changes": "the tail", "about": "These values are gathered from the members' own records, and the series may have further members that aren't given here. A pair of members is compared in the methods that have both. The methods disagree on it if two put it in opposite orders, each by more than any stated margin, and it's otherwise too close to tell if one is within that margin. Signs are counted likewise. A percentage is null where the mean size is within the margin. Agreement between methods doesn't show that they're right.", "quantities": [{"quantity": "the energy of the equation, per molecule, in eV", "methods_and_checks": ["Plane-wave PAW DFT in VASP 6.6.1, at 0 K with no vibrations. rev-vdW-DF2 relaxed the structures, and r²SCAN+rVV10, optB88-vdW and BEEF-vdW are single points on those. These calculations missed our marks against measured monolayers, as their changes of work function are off by 69 to 87%, mostly too negative, and their energies are unchecked. A second, harder search of 55 random layers found a packing over 0.1 eV lower for 3 of them, by up to 0.3 eV (16%). It moved their changes of work function, which depend strongly on the packing, by about 0.14 eV (12%) on average, and by up to 1.6 eV."], "members": [{"member": "R = 1H,1H,2H,2H-perfluorohexyl", "rev-vdW-DF2": -2.17, "r²SCAN+rVV10": -2.44, "optB88-vdW": -2.35, "BEEF-vdW": -1.8}, {"member": "R = pentafluorophenyl", "note": "This layer is overcrowded: in rev-vdW-DF2 that of 2.62 per nm², at -2.34 eV a molecule, is lower even per area. A ring has leant over, and binds the metal through its own carbons, so its values are unlike an upright layer's, which in BEEF-vdW is often the lower.", "rev-vdW-DF2": -1.95, "r²SCAN+rVV10": -2.29, "optB88-vdW": -1.92, "BEEF-vdW": -1.21}, {"member": "R = 1H,1H,2H,2H-perfluorodecyl", "rev-vdW-DF2": -2.41, "r²SCAN+rVV10": -2.72, "optB88-vdW": -2.77, "BEEF-vdW": -2.18}, {"member": "R = 12,12,12-trifluorododecyl", "rev-vdW-DF2": -2.82, "r²SCAN+rVV10": -3.03, "optB88-vdW": -3.14, "BEEF-vdW": -2.19}], "agreement": {"margin": 0.1, "all methods": {"on_each_member's_sign": {"agree": 4, "disagree": 0}, "on_each_pair's_order": {"agree": 5, "disagree": 0, "too_close_to_tell": 1}}, "r²SCAN+rVV10 against rev-vdW-DF2": {"on_each_member's_sign": {"agree": 4, "disagree": 0}, "on_each_pair's_order": {"agree": 6, "disagree": 0}, "mean_difference": -0.283, "mean_absolute_difference_as_percent_of_the_mean_size": 12.1, "mean_absolute_difference_in_changes_between_members_as_percent_of_their_mean_size": 15.1}, "optB88-vdW against rev-vdW-DF2": {"on_each_member's_sign": {"agree": 4, "disagree": 0}, "on_each_pair's_order": {"agree": 6, "disagree": 0}, "mean_difference": -0.208, "mean_absolute_difference_as_percent_of_the_mean_size": 9.5, "mean_absolute_difference_in_changes_between_members_as_percent_of_their_mean_size": 46.0}, "BEEF-vdW against rev-vdW-DF2": {"on_each_member's_sign": {"agree": 4, "disagree": 0}, "on_each_pair's_order": {"agree": 5, "disagree": 0, "too_close_to_tell": 1}, "mean_difference": 0.492, "mean_absolute_difference_as_percent_of_the_mean_size": 21.1, "mean_absolute_difference_in_changes_between_members_as_percent_of_their_mean_size": 62.8}}}, {"quantity": "the change of work function, in eV", "methods_and_checks": ["Plane-wave PAW DFT in VASP 6.6.1, at 0 K with no vibrations. rev-vdW-DF2 relaxed the structures, and r²SCAN+rVV10, optB88-vdW and BEEF-vdW are single points on those. These calculations missed our marks against measured monolayers, as their changes of work function are off by 69 to 87%, mostly too negative, and their energies are unchecked. A second, harder search of 55 random layers found a packing over 0.1 eV lower for 3 of them, by up to 0.3 eV (16%). It moved their changes of work function, which depend strongly on the packing, by about 0.14 eV (12%) on average, and by up to 1.6 eV."], "members": [{"member": "R = 1H,1H,2H,2H-perfluorohexyl", "rev-vdW-DF2": -0.54, "r²SCAN+rVV10": -0.52, "optB88-vdW": -0.5, "BEEF-vdW": -0.39}, {"member": "R = pentafluorophenyl", "note": "This layer is overcrowded: in rev-vdW-DF2 that of 2.62 per nm², at -2.34 eV a molecule, is lower even per area. A ring has leant over, and binds the metal through its own carbons, so its values are unlike an upright layer's, which in BEEF-vdW is often the lower.", "rev-vdW-DF2": -0.41, "r²SCAN+rVV10": -0.43, "optB88-vdW": -0.33, "BEEF-vdW": -0.19}, {"member": "R = 1H,1H,2H,2H-perfluorodecyl", "rev-vdW-DF2": -0.48, "r²SCAN+rVV10": -0.46, "optB88-vdW": -0.44, "BEEF-vdW": -0.32}, {"member": "R = 12,12,12-trifluorododecyl", "rev-vdW-DF2": -0.67, "r²SCAN+rVV10": -0.64, "optB88-vdW": -0.64, "BEEF-vdW": -0.53}], "agreement": {"margin": 0.3, "all methods": {"on_each_member's_sign": {"agree": 3, "disagree": 0, "too_close_to_tell": 1}, "on_each_pair's_order": {"agree": 0, "disagree": 0, "too_close_to_tell": 6}}, "r²SCAN+rVV10 against rev-vdW-DF2": {"on_each_member's_sign": {"agree": 4, "disagree": 0}, "on_each_pair's_order": {"agree": 0, "disagree": 0, "too_close_to_tell": 6}, "mean_difference": 0.0125, "mean_absolute_difference_as_percent_of_the_mean_size": 4.3, "mean_absolute_difference_in_changes_between_members_as_percent_of_their_mean_size": null}, "optB88-vdW against rev-vdW-DF2": {"on_each_member's_sign": {"agree": 4, "disagree": 0}, "on_each_pair's_order": {"agree": 0, "disagree": 0, "too_close_to_tell": 6}, "mean_difference": 0.0475, "mean_absolute_difference_as_percent_of_the_mean_size": 9.0, "mean_absolute_difference_in_changes_between_members_as_percent_of_their_mean_size": null}, "BEEF-vdW against rev-vdW-DF2": {"on_each_member's_sign": {"agree": 3, "disagree": 0, "too_close_to_tell": 1}, "on_each_pair's_order": {"agree": 0, "disagree": 0, "too_close_to_tell": 6}, "mean_difference": 0.167, "mean_absolute_difference_as_percent_of_the_mean_size": 31.9, "mean_absolute_difference_in_changes_between_members_as_percent_of_their_mean_size": null}}}]}